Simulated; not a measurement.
{"property": "energy of slip along a plane", "host": "Ta", "host_structure": "bcc", "slip": "slip by 1/2[1 1 -1] on (1 1 2)", "series": ["The slip by 1/2[1 1 -1] on (1 1 2) in bcc crystals", "Slip in bcc Ta"], "definition": "It's the generalised stacking-fault energy: the excess over the perfect crystal, for each unit of area, as the crystal above a plane slips on that below. Its highest value is the unstable fault energy, and isn't a dislocation's Peierls barrier. On the straight path the atoms and the cell relax only along the normal. No atom relaxes along the vector, and the plane keeps its smallest cell, so a lower route may exist.", "method": "r²SCAN, with plane waves and PAW, in a leaning periodic cell of 16 atoms with no vacuum, and one slip plane in its 22 Å. The learned potential PET-MAD mapped 121 shifts, up to 1.0 Å to either side of the straight path. It found no route over 4% lower, and r²SCAN's top fell by under 2% when it was shaken and freed sideways. The plane waves faded out smoothly about a cutoff of 330 eV, with Gaussian smearing of 0.2 eV, and energies are taken to zero width. It was relaxed on 16×10×2 k-points, and its energy is on 30×19×4. The DFT code's search for lower electronic states ran on each final structure, and included magnetic ones. PBEsol, RPBE and LDA repeated the highest points as single points on r²SCAN's structures, at 300, 300 and 300 eV. The structures were scaled by 0.993 for PBEsol, 1.010 for RPBE and 0.984 for LDA, which brings the pure host to that functional's own volume. There is no spin–orbit coupling, and no vibration or temperature. Neighbours are listed out to 3.49 Å, or to 1.22 times the nearest one's distance if that is more.", "known_errors": "The energy of slip hasn't been checked against measurements. Cells half as long again moved six curves' tops by 0.3% on average. A search on a wider grid, with about four times the points, found no lower unbroken path for any of 20 curves drawn at random.", "geometry_r2SCAN": {"vector_in_the_printed_cells_ang": [-2.862, 0.0, 0.0], "its_length_ang": 2.862, "gap_between_the_atomic_planes_ang": 1.349}, "straight_path": {"highest_energy_mJ_per_m2": {"r2SCAN": 894, "PBEsol": 889, "RPBE": 810, "LDA": 895}, "agreement": "The methods agree on the sign. They span 85, or 10% of their mean size.", "its_share_of_the_vector": 0.47, "steepest_slope_r2SCAN_GPa": 12.05, "curve_r2SCAN": {"share_of_the_vector": [0.1, 0.2, 0.3, 0.4, 0.47, 0.5, 0.6, 0.7, 0.8, 0.9], "energy_mJ_per_m2": [133, 454, 723, 858, 894, 886, 793, 615, 369, 117], "restoring_stress_GPa": [9.06, 11.94, 6.74, 3.1, -0.2, -1.48, -4.62, -7.64, -9.69, -7.47], "expansion_along_the_normal_ang": [0.01, 0.06, 0.1, 0.12, 0.12, 0.11, 0.09, 0.07, 0.04, 0.02], "shortest_distance_across_the_plane_ang": ["Ta–Ta 2.79", "Ta–Ta 2.76", "Ta–Ta 2.76", "Ta–Ta 2.78", "Ta–Ta 2.82", "Ta–Ta 2.83", "Ta–Ta 2.83", "Ta–Ta 2.81", "Ta–Ta 2.80", "Ta–Ta 2.81"]}, "at_the_highest_point_r2SCAN": {"on_the_coarser_mesh_mJ_per_m2": 895, "nearest_inequivalent_atoms": [{"element": "Ta", "height_ang": -4.79, "neighbours_ang": "3 Ta at 2.856, 4 Ta at 2.862, 1 Ta at 2.881, 3 Ta at 3.300, 2 Ta at 3.306, 1 Ta at 3.321", "bader_charge_e": 0.0}, {"element": "Ta", "height_ang": -3.43, "neighbours_ang": "1 Ta at 2.839, 1 Ta at 2.852, 4 Ta at 2.862, 2 Ta at 2.870, 1 Ta at 3.285, 1 Ta at 3.296, 2 Ta at 3.306, 2 Ta at 3.312", "bader_charge_e": 0.04}, {"element": "Ta", "height_ang": -2.07, "neighbours_ang": "2 Ta at 2.843, 2 Ta at 2.862, 2 Ta at 2.870, 2 Ta at 2.883, 2 Ta at 3.288, 2 Ta at 3.312, 1 Ta at 3.321", "bader_charge_e": 0.03}, {"element": "Ta", "height_ang": -0.76, "neighbours_ang": "2 Ta at 2.816, 3 Ta at 2.842, 2 Ta at 2.862, 1 Ta at 2.885, 3 Ta at 3.287", "bader_charge_e": -0.07}], "cell_ang": [[2.862, 0.0, 0.0], [0.0, 4.674, 0.0], [-0.391, 0.0, 21.706]], "atoms_ang": ["Ta 0.954 2.337 0.618", "Ta 1.908 0.000 1.965", "Ta 0.000 2.337 3.315", "Ta 0.954 0.000 4.671", "Ta 1.908 2.337 6.008", "Ta 0.000 0.000 7.359", "Ta 0.954 2.337 8.726", "Ta 1.908 0.000 10.033", "Ta 1.517 2.337 11.555", "Ta 2.471 0.000 12.862", "Ta 0.563 2.337 14.229", "Ta 1.517 0.000 15.580", "Ta 2.471 2.337 16.917", "Ta 0.563 0.000 18.273", "Ta 1.517 2.337 19.624", "Ta 2.471 0.000 20.971"]}}, "perfect_crystal_r2SCAN": {"space_group": "Im-3m (229)", "unstrained_cell_to_which_the_indices_refer": {"a_ang": 3.305, "b_ang": 3.305, "c_ang": 3.305, "alpha": 90.0, "beta": 90.0, "gamma": 90.0}, "bulk_modulus_at_fixed_shape_and_sites_GPa": 200, "atoms": [{"element": "Ta", "neighbours_ang": "8 Ta at 2.862, 6 Ta at 3.305", "bader_charge_e": 0.0}]}, "run_times": ["r²SCAN relaxation of the perfect crystal, in the DFT code (1 atoms): 18 s on 8 vCPUs (AMD EPYC).", "a search of paths of slip on the learned potential PET-MAD (10 atoms): 26 s on 16 vCPUs (AMD EPYC).", "r²SCAN single points of the perfect crystal, in the DFT code (16 atoms): 249 s on 8 vCPUs (AMD EPYC).", "r²SCAN relaxations and single points along a slip, in the DFT code, 2 runs (16 atoms): 537 to 5,137 s each on 16 vCPUs (Intel Xeon).", "r²SCAN relaxations and single points along a slip, in the DFT code, in which at least one calculation stopped for want of memory (16 atoms): 1,288 s on 16 vCPUs (Intel Xeon).", "PBEsol search for the perfect crystal's volume, in the DFT code (1 atoms): 7 s on 8 vCPUs (AMD EPYC).", "PBEsol single points on r²SCAN's structures, in the DFT code (16 atoms): 286 s on 16 vCPUs (Intel Xeon).", "RPBE search for the perfect crystal's volume, in the DFT code (1 atoms): 6 s on 8 vCPUs (AMD EPYC).", "RPBE single points on r²SCAN's structures, in the DFT code (16 atoms): 293 s on 16 vCPUs (Intel Xeon).", "LDA search for the perfect crystal's volume, in the DFT code (1 atoms): 16 s on 8 vCPUs (Intel Xeon).", "LDA single points on r²SCAN's structures, in the DFT code (16 atoms): 168 s on 16 vCPUs (AMD EPYC)."]}